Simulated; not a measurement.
{"subject": "Diffusion of the Al interstitial along the coincidence interface of NiAl(110) with O-terminated α-quartz SiO2(0001)", "series": ["Interstitials diffusing along the coincidence interface of NiAl(110) with O-terminated α-quartz SiO2(0001), in which the moving element changes", "Diffusion of the Al interstitial along interfaces of NiAl (CsCl type), in which the liner or cap changes"], "method": "Plane-wave PAW r²SCAN, at a cutoff of 540 eV, with no spin–orbit coupling, zero-point energy, tunnelling or entropy. The periodic cell has 320 sites and one defect, 8.6 Å from its images. Its size is fixed, as are the atoms at its second interface, 12.1 Å away through the NiAl and 10.9 Å on the other side. The perfect crystal's cell has 128 sites, and meshes that are about as dense. A learned potential proposed the defect's forms and the hops between them, some of several atoms at once, from 4.5 Å into the NiAl, where heights are negative, to 1.0 Å beyond the interface. An optimiser of ours then relaxed on r²SCAN's forces the forms that might be lowest, and the forms and saddles of the lowest routes, aiming at 0.03 eV/Å, on 2 k-points and with a Gaussian smearing of 0.25 eV. Those runs had no spin. For some lesser hop it found only a path that stays under the route's top, and no saddle. Hops in which atoms pass from site to site in a ring round the cell, or that take an antisite about half its width from the rest of the defect, were left out. Each relaxed hop was traced from end to end, in steps that move no atom by more than about 1 Å, so a short one may have no points but its ends and its top. No frequencies were calculated. Each energy is a single point on 14 k-points, with a search for lower electronic states, extrapolated from a smearing of 0.15 eV. There the program solves a few k-points and interpolates to the rest, and the search's trials take a coarser mesh. The other methods are such single points on r²SCAN's deciding structures, on 14 k-points, scaled to their own volume of NiAl: PBEsol (510 eV, lengths × 0.9993) and RPBE (510 eV, lengths × 1.0186). Lengths, charges and moments are r²SCAN's. A route is a chain of hops that carries the defect on without end, at least partly along the named direction, and its migration barrier is its highest point over that defect's lowest form. Forms with Al on the other element's site, beside an extra atom of that, were sought too, and a barrier counts from one if it's lowest. Hops to them weren't sought systematically, though any that turned up count, and that atom wasn't followed away. The clean interface has the crystal's composition, and a strongly bound defect may mean that a real one doesn't. Each migration barrier counts from the lowest state in its own cell, so where the interface binds the mover it can have a higher one than the crystal and still carry more.", "known_errors": "In random cases without a gap, a second search, twice as hard and on another potential, changed the easiest direction's value by 0.03 eV on average (2% of the mean value), and by over 0.1 eV in 4 of 32, and the other direction's by 0.02 eV on average (1% of the mean value), and by over 0.1 eV in 3 of 32. In tests, mostly of metals' grain boundaries, a new search in a cell of about twice the area changed the easiest direction's value by 0.15 eV on average (8% of the mean value), and by over 0.1 eV in 7 of 12, and the other direction's by 0.13 eV on average (6% of the mean value), and by over 0.1 eV in 3 of 11. One ordered boundary or interface at 0 K isn't a real one, which is more disordered and has many routes.", "lab_check": "This sort missed its lab check, of activation energies along wires' interfaces. Differences between liners or caps were off by 0.39 eV, or 128% of their measured size. Real liners and caps are often amorphous, and ours are crystals.", "clean_interface": {"method": "r²SCAN", "surface_cells_of_wire_and_partner": [15, 8], "angle_between_their_shortest_lattice_vectors_deg": 30.0, "wire_strain_percent": 0, "partner_principal_strains_percent": [2.9, 0.8], "wire_thickness_A": 12.1, "partner_thickness_A": 10.9, "wire_atoms_in_a_full_layer": 30, "wire_atoms_added_at_the_interface": 4, "wires_outer_layers": [{"atoms": 5, "spacing_from_the_partners_first_layer_A": 0.46}, {"atoms": 29, "spacing_from_the_partners_first_layer_A": 2.39}], "pairs_across_the_interface": {"Al-O": {"shortest_A": 1.72, "within_2.24_A": {"pairs_per_nm2": 14.4, "mean_A": 1.88}}, "Al-Si": {"shortest_A": 2.82}, "Ni-O": {"shortest_A": 2.18, "within_2.28_A": {"pairs_per_nm2": 1.1, "mean_A": 2.21}}, "Ni-Si": {"shortest_A": 3.21}}, "work_of_separation_J_m2": 5.68, "parted_face": "The faces keep the interface's own arrangement or number of atoms, so they aren't both perfect.", "work_of_adhesion_against_a_perfect_face_J_m2": 5.0, "work_of_parting_one_layer_within_the_wire_J_m2": 3.37, "bonds_that_the_partners_bare_face_formed_A": {"O-O": [1.44, 1.61, 1.61, 1.61, 1.61, 1.62, 1.62]}, "partner": "Every layer of it has distorted, by 0.31 to 1.19 Å.", "found_by": "learned potentials' searches over translations and the number of the wire's formula units, with the lowest forms relaxed in r²SCAN. The orientation and termination were chosen, and the interface was kept sharp.", "antisites": "The clean interface already has Ni on sites of the crystal's Al (1.3 to 1.6 Å from the plane). Sites here are named by their atoms in the clean cell. So a guest or vacancy in such an atom's place is really on the other sublattice, and its binding includes that antisite's removal, while the other element in its place restores the crystal's order."}, "doubts": ["Some of these results are doubtful; see the notes after them."], "in_the_perfect_crystal": [{"defect": "the Al interstitial", "searched": {"PET-MAD": {"starts": 152, "forms": 9, "paths": 241}, "r²SCAN": {"forms": 5, "paths": 5, "further_tops_looked_at": 41}}, "forms": [{"form": "A", "antisites": ["Al on Ni"], "atoms_between_sites": ["Ni", "Ni"], "Al_atom_farthest_off_a_site": {"neighbours_A": {"Ni": [2.25, 2.65, 2.68, 2.83, 2.87, 2.87], "Al": [2.57, 2.57, 2.58, 2.58, 2.66, 2.66, 2.79, 2.79]}, "next_atom_beyond_those_A": 3.77, "Voronoi_volume_A3": 12.4, "from_the_nearest_Al_site_A": 2.39, "Bader_charge_e": 0.84}, "host_atoms_well_off_their_sites": 3, "over_the_lowest_form_eV": {"r²SCAN": 0.0}}, {"form": "B", "atoms_between_sites": ["Al", "Al"], "Al_atom_farthest_off_a_site": {"neighbours_A": {"Ni": [2.16, 2.16, 2.53, 2.53, 2.53, 2.53], "Al": [2.24, 2.44, 2.44]}, "next_atom_beyond_those_A": 2.87, "Voronoi_volume_A3": 10.5, "from_the_nearest_Al_site_A": 1.12}, "host_atoms_well_off_their_sites": 2, "over_the_lowest_form_eV": {"r²SCAN": 0.22}}, {"form": "C", "antisites": ["Al on Ni"], "atoms_between_sites": ["Ni", "Ni"], "Al_atom_farthest_off_a_site": {"neighbours_A": {"Al": [2.56, 2.56, 2.63, 2.63, 2.63, 2.63, 2.7, 2.7], "Ni": [2.67, 2.67, 2.68, 2.94, 2.95, 2.95, 2.96]}, "next_atom_beyond_those_A": 4.06, "Voronoi_volume_A3": 13.0, "from_the_nearest_Al_site_A": 2.32}, "host_atoms_well_off_their_sites": 3, "over_the_lowest_form_eV": {"r²SCAN": 0.35}}, {"form": "D", "antisites": ["Al on Ni"], "atoms_between_sites": ["Ni", "Ni"], "Al_atom_farthest_off_a_site": {"neighbours_A": {"Al": [2.61, 2.61, 2.61, 2.61, 2.61, 2.61, 2.61, 2.61], "Ni": [2.76, 2.77, 2.79, 2.8, 2.84, 2.84]}, "next_atom_beyond_those_A": 4.05, "Voronoi_volume_A3": 12.8, "from_the_nearest_Al_site_A": 2.45, "Bader_charge_e": 0.05}, "host_atoms_well_off_their_sites": 3, "over_the_lowest_form_eV": {"r²SCAN": 0.42}}, {"form": "E", "antisites": ["Al on Ni"], "atoms_between_sites": ["Ni", "Ni"], "Al_atom_farthest_off_a_site": {"neighbours_A": {"Al": [2.6, 2.6, 2.6, 2.6, 2.61, 2.61, 2.61, 2.61], "Ni": [2.65, 2.65, 2.81, 2.81, 2.83, 2.84]}, "next_atom_beyond_those_A": 4.06, "Voronoi_volume_A3": 12.6, "from_the_nearest_Al_site_A": 2.48, "Bader_charge_e": 0.61}, "host_atoms_well_off_their_sites": 3, "over_the_lowest_form_eV": {"r²SCAN": 0.46}}], "main_hops": [{"hop": 1, "between_forms": ["B", "B"], "atoms_that_move_A": [["Al", 1.69], ["Al", 0.98], ["Al", 0.98]], "Al_at_the_top": {"neighbours_A": {"Ni": [2.07, 2.3, 2.38, 2.55], "Al": [2.27, 2.38, 2.57, 2.7]}, "next_atom_beyond_those_A": 2.73, "Voronoi_volume_A3": 10.9}, "top_over_its_two_ends_eV": {"r²SCAN": [0.15, 0.15]}, "top_over_the_lowest_form_eV": {"r²SCAN": 0.37}}], "lowest_route_in_any_direction": {"hops_in_a_repeat": 2, "repeat_A": 5.73, "highest_hop": 1, "migration_barrier_eV": {"r²SCAN": 0.37, "PBEsol": 0.33, "RPBE": 0.29}}}], "at_the_interface": [{"defect": "the Al interstitial", "searched": {"PET-MAD": {"starts": 396, "forms": 83, "paths": 578}, "r²SCAN": {"forms": 28, "paths": 13, "further_tops_looked_at": 8}}, "forms": [{"form": "A", "atoms_between_sites": ["Al", "Al", "Ni", "O"], "Al_atom_farthest_off_a_site": {"height_A": -0.63, "neighbours_A": {"O": [1.84]}, "next_atom_beyond_those_A": 2.29, "Voronoi_volume_A3": 14.1, "from_the_nearest_Al_site_A": 2.37, "Bader_charge_e": 1.92}, "host_atoms_well_off_their_sites": 4, "over_the_lowest_form_eV": {"r²SCAN": 0.0}}, {"form": "B", "atoms_between_sites": ["Al", "O", "O"], "Al_atom_farthest_off_a_site": {"height_A": 0.77, "neighbours_A": {"O": [1.73, 1.84, 1.96]}, "next_atom_beyond_those_A": 2.47, "Voronoi_volume_A3": 11.5, "from_the_nearest_Al_site_A": 2.11, "Bader_charge_e": 2.13}, "host_atoms_well_off_their_sites": 2, "over_the_lowest_form_eV": {"r²SCAN": 0.1}}, {"form": "C", "atoms_between_sites": ["Al", "O", "O"], "Al_atom_farthest_off_a_site": {"height_A": 0.77, "neighbours_A": {"O": [1.72, 1.84, 1.96]}, "next_atom_beyond_those_A": 2.46, "Voronoi_volume_A3": 11.5, "from_the_nearest_Al_site_A": 2.12, "Bader_charge_e": 2.2}, "host_atoms_well_off_their_sites": 2, "over_the_lowest_form_eV": {"r²SCAN": 0.13}}, {"form": "D", "antisites": ["Al on Ni", "Ni on Al"], "atoms_between_sites": ["Al", "O", "O"], "Al_atom_farthest_off_a_site": {"height_A": -1.48, "neighbours_A": {"Ni": [2.4, 2.41, 2.45, 2.45, 2.45, 2.51], "Al": [2.74, 2.84, 2.88, 2.88, 2.89, 3.09]}, "next_atom_beyond_those_A": 3.63, "Voronoi_volume_A3": 14.3, "from_the_nearest_Al_site_A": 2.56, "Bader_charge_e": 1.73}, "host_atoms_well_off_their_sites": 5, "over_the_lowest_form_eV": {"r²SCAN": 0.29}}, {"form": "E", "atoms_between_sites": ["Al", "O", "O"], "Al_atom_farthest_off_a_site": {"height_A": 0.54, "neighbours_A": {"O": [1.72, 1.78]}, "next_atom_beyond_those_A": 2.22, "Voronoi_volume_A3": 13.4, "from_the_nearest_Al_site_A": 2.14}, "host_atoms_well_off_their_sites": 2, "over_the_lowest_form_eV": {"r²SCAN": 0.43}}, {"form": "F", "atoms_between_sites": ["Al", "Al", "Al", "O", "O"], "Al_atom_farthest_off_a_site": {"height_A": 0.76, "neighbours_A": {"O": [1.78, 1.83, 1.89]}, "next_atom_beyond_those_A": 2.35, "Voronoi_volume_A3": 11.4, "from_the_nearest_Al_site_A": 2.22, "Bader_charge_e": 2.33}, "host_atoms_well_off_their_sites": 4, "over_the_lowest_form_eV": {"r²SCAN": 0.6}}, {"form": "G", "atoms_between_sites": ["Al"], "Al_atom_farthest_off_a_site": {"height_A": 0.57, "neighbours_A": {"O": [1.83, 1.89]}, "next_atom_beyond_those_A": 2.3, "Voronoi_volume_A3": 12.9, "from_the_nearest_Al_site_A": 2.21}, "host_atoms_well_off_their_sites": 1, "over_the_lowest_form_eV": {"r²SCAN": 0.7}}, {"form": "H", "atoms_between_sites": ["Al", "Al", "Al", "O", "O"], "Al_atom_farthest_off_a_site": {"height_A": 0.5, "neighbours_A": {"O": [1.83, 1.9, 2.02]}, "next_atom_beyond_those_A": 2.34, "Voronoi_volume_A3": 10.9, "from_the_nearest_Al_site_A": 2.31}, "host_atoms_well_off_their_sites": 3, "over_the_lowest_form_eV": {"r²SCAN": 0.77}}, {"form": "I", "atoms_between_sites": ["Al", "Al", "O"], "Al_atom_farthest_off_a_site": {"height_A": 0.65, "neighbours_A": {"O": [1.79, 1.93, 2.07, 2.19], "Ni": [2.28]}, "next_atom_beyond_those_A": 2.69, "Voronoi_volume_A3": 10.6, "from_the_nearest_Al_site_A": 2.57}, "host_atoms_well_off_their_sites": 1, "over_the_lowest_form_eV": {"r²SCAN": 0.82}}, {"form": "J", "atoms_between_sites": ["Al", "Al", "O"], "Al_atom_farthest_off_a_site": {"height_A": 0.48, "neighbours_A": {"O": [1.8, 1.91]}, "next_atom_beyond_those_A": 2.13, "Voronoi_volume_A3": 12.2, "from_the_nearest_Al_site_A": 2.36}, "host_atoms_well_off_their_sites": 3, "over_the_lowest_form_eV": {"r²SCAN": 0.82}}, {"form": "K", "atoms_between_sites": ["Al", "Al", "O"], "Al_atom_farthest_off_a_site": {"height_A": -1.14, "neighbours_A": {"O": [1.87]}, "next_atom_beyond_those_A": 2.3, "Voronoi_volume_A3": 14.1, "from_the_nearest_Al_site_A": 2.38}, "host_atoms_well_off_their_sites": 2, "over_the_lowest_form_eV": {"r²SCAN": 0.91}}, {"form": "L", "atoms_between_sites": ["Al", "Al"], "Al_atom_farthest_off_a_site": {"height_A": -1.15, "neighbours_A": {"O": [1.95, 2.02]}, "next_atom_beyond_those_A": 2.36, "Voronoi_volume_A3": 12.6, "from_the_nearest_Al_site_A": 2.27}, "host_atoms_well_off_their_sites": 2, "over_the_lowest_form_eV": {"r²SCAN": 1.05}}, {"form": "M", "atoms_between_sites": ["Al", "Al", "O"], "Al_atom_farthest_off_a_site": {"height_A": 0.35, "neighbours_A": {"O": [1.68, 1.84], "Ni": [2.15]}, "next_atom_beyond_those_A": 2.8, "Voronoi_volume_A3": 12.9, "from_the_nearest_Al_site_A": 2.56}, "host_atoms_well_off_their_sites": 3, "over_the_lowest_form_eV": {"r²SCAN": 1.08}}, {"form": "N", "atoms_between_sites": ["Al"], "Al_atom_farthest_off_a_site": {"height_A": 0.25, "neighbours_A": {"O": [1.87, 2.01], "Ni": [2.23, 2.3]}, "next_atom_beyond_those_A": 2.76, "Voronoi_volume_A3": 13.9, "from_the_nearest_Al_site_A": 2.85}, "host_atoms_well_off_their_sites": 1, "over_the_lowest_form_eV": {"r²SCAN": 1.1}}, {"form": "O", "atoms_between_sites": ["Al", "Al", "O"], "Al_atom_farthest_off_a_site": {"height_A": 0.78, "neighbours_A": {"O": [1.73, 1.9, 2.06], "Ni": [2.32]}, "next_atom_beyond_those_A": 2.63, "Voronoi_volume_A3": 11.6, "from_the_nearest_Al_site_A": 2.58}, "host_atoms_well_off_their_sites": 2, "over_the_lowest_form_eV": {"r²SCAN": 1.31}}, {"form": "P", "atoms_between_sites": ["Al", "Al", "Ni"], "Al_atom_farthest_off_a_site": {"height_A": -0.07, "neighbours_A": {"O": [1.85, 1.87]}, "next_atom_beyond_those_A": 2.4, "Voronoi_volume_A3": 11.4, "from_the_nearest_Al_site_A": 1.5}, "host_atoms_well_off_their_sites": 3, "over_the_lowest_form_eV": {"r²SCAN": 1.42}}, {"form": "Q", "atoms_between_sites": ["Al", "O"], "Al_atom_farthest_off_a_site": {"height_A": 0.75, "neighbours_A": {"O": [1.75, 1.99, 2.07], "Ni": [2.28]}, "next_atom_beyond_those_A": 2.78, "Voronoi_volume_A3": 13.1, "from_the_nearest_Al_site_A": 2.33}, "host_atoms_well_off_their_sites": 1, "over_the_lowest_form_eV": {"r²SCAN": 1.58}}, {"form": "R", "atoms_between_sites": ["Al"], "Al_atom_farthest_off_a_site": {"height_A": 0.5, "neighbours_A": {"O": [1.85, 2.17], "Ni": [2.24]}, "next_atom_beyond_those_A": 2.47, "Voronoi_volume_A3": 15.4, "from_the_nearest_Al_site_A": 2.57, "Bader_charge_e": 1.79}, "host_atoms_well_off_their_sites": 1, "over_the_lowest_form_eV": {"r²SCAN": 1.59}}, {"form": "S", "atoms_between_sites": ["Al", "Al", "O"], "Al_atom_farthest_off_a_site": {"height_A": 0.68, "neighbours_A": {"O": [1.84, 1.94, 2.05, 2.11]}, "next_atom_beyond_those_A": 2.44, "Voronoi_volume_A3": 10.6, "from_the_nearest_Al_site_A": 2.03}, "host_atoms_well_off_their_sites": 3, "over_the_lowest_form_eV": {"r²SCAN": 1.68}}], "main_hops": [{"hop": 1, "between_forms": ["K", "P"], "atoms_that_move_A": [["Al", 1.21], ["Al", 1.19], ["Ni", 0.97]], "Al_at_the_top": {"height_A": -1.32, "neighbours_A": {"O": [1.94], "Ni": [2.28, 2.44, 2.52], "Al": [2.59, 2.61]}, "next_atom_beyond_those_A": 2.73, "Voronoi_volume_A3": 13.4}, "top_over_its_two_ends_eV": {"r²SCAN": [0.54, 0.03]}, "top_over_the_lowest_form_eV": {"r²SCAN": 1.45}}, {"hop": 2, "between_forms": ["K", "N"], "atoms_that_move_A": [["Al", 2.42], ["Al", 0.96]], "Al_at_the_top": {"height_A": 0.08, "neighbours_A": {"O": [1.94], "Ni": [2.23, 2.25]}, "next_atom_beyond_those_A": 2.58, "Voronoi_volume_A3": 15.6}, "top_over_its_two_ends_eV": {"r²SCAN": [0.65, 0.46]}, "top_over_the_lowest_form_eV": {"r²SCAN": 1.55}}, {"hop": 3, "between_forms": ["J", "N"], "atoms_that_move_A": [["Al", 2.17], ["O", 1.27], ["Al", 0.93]], "Al_at_the_top": {"height_A": 0.34, "neighbours_A": {"O": [1.84, 2.02, 2.41], "Ni": [2.21]}, "next_atom_beyond_those_A": 2.58, "Voronoi_volume_A3": 12.4}, "top_over_its_two_ends_eV": {"r²SCAN": [0.76, 0.49]}, "top_over_the_lowest_form_eV": {"r²SCAN": 1.58}}, {"hop": 4, "between_forms": ["M", "P"], "atoms_that_move_A": [["Al", 2.05], ["Al", 1.87], ["Ni", 1.14], ["O", 0.97]], "Al_at_the_top": {"height_A": 0.02, "neighbours_A": {"O": [1.72, 1.81]}, "next_atom_beyond_those_A": 2.4, "Voronoi_volume_A3": 12.4}, "top_over_its_two_ends_eV": {"r²SCAN": [0.52, 0.18]}, "top_over_the_lowest_form_eV": {"r²SCAN": 1.6}}, {"hop": 5, "between_forms": ["S", "O"], "atoms_that_move_A": [["Al", 1.64]], "Al_at_the_top": {"height_A": 0.44, "neighbours_A": {"O": [1.71, 1.78]}, "next_atom_beyond_those_A": 2.51, "Voronoi_volume_A3": 12.8}, "top_over_its_two_ends_eV": {"r²SCAN": [0.05, 0.42]}, "top_over_the_lowest_form_eV": {"r²SCAN": 1.73}}, {"hop": 6, "between_forms": ["L", "S"], "atoms_that_move_A": [["Al", 2.09], ["Al", 1.65], ["Al", 1.11]], "Al_at_the_top": {"height_A": -1.42, "neighbours_A": {"O": [1.93]}, "next_atom_beyond_those_A": 2.36, "Voronoi_volume_A3": 13.2}, "top_over_its_two_ends_eV": {"r²SCAN": [0.77, 0.14]}, "top_over_the_lowest_form_eV": {"r²SCAN": 1.82}}, {"hop": 7, "between_forms": ["L", "Q"], "atoms_that_move_A": [["Al", 2.58], ["Al", 2.17], ["Al", 1.05], ["O", 0.87]], "Al_at_the_top": {"height_A": -1.26, "neighbours_A": {"O": [1.91]}, "next_atom_beyond_those_A": 2.35, "Voronoi_volume_A3": 14.5}, "top_over_its_two_ends_eV": {"r²SCAN": [0.86, 0.33]}, "top_over_the_lowest_form_eV": {"r²SCAN": 1.91}}, {"hop": 8, "between_forms": ["I", "R"], "atoms_that_move_A": [["Al", 2.92], ["Al", 2.54], ["O", 0.87]], "Al_at_the_top": {"height_A": 0.67, "neighbours_A": {"O": [1.86, 1.91]}, "next_atom_beyond_those_A": 2.23, "Voronoi_volume_A3": 13.5}, "top_over_its_two_ends_eV": {"r²SCAN": [1.23, 0.47]}, "top_over_the_lowest_form_eV": {"r²SCAN": 2.06}}], "lowest_route_along_[001]": {"hops_in_a_repeat": 5, "repeat_A": {"[001]": 8.59, "[1-10]": 0.0}, "highest_hop": 4, "migration_barrier_eV": {"r²SCAN": 1.6, "PBEsol": 1.49, "RPBE": 1.71}}, "lowest_route_along_[1-10]": {"hops_in_a_repeat": 9, "repeat_A": {"[001]": 0.0, "[1-10]": 20.25}, "highest_hop": 8, "migration_barrier_eV": {"r²SCAN": 2.06, "PBEsol": 1.88, "RPBE": 2.0}}}], "result": {"in the perfect crystal": {"migration_barrier_eV": {"r²SCAN": 0.37, "PBEsol": 0.33, "RPBE": 0.29}}, "along [001]": {"migration_barrier_eV": {"r²SCAN": 1.6, "PBEsol": 1.49, "RPBE": 1.71}}, "along [1-10]": {"migration_barrier_eV": {"r²SCAN": 2.06, "PBEsol": 1.88, "RPBE": 2.0}}, "segregation_energy_eV_negative_if_bound": {"r²SCAN": -6.37, "PBEsol": -6.08, "RPBE": -5.78}, "easiest_top_over_the_lowest_state_in_the_perfect_crystal_eV": {"r²SCAN": -4.77, "PBEsol": -4.59, "RPBE": -4.07}, "easiest_direction_less_the_perfect_crystal_eV": {"r²SCAN": 1.23, "PBEsol": 1.16, "RPBE": 1.42}, "agreement": "The methods agree on the sign. In r²SCAN, PBEsol and RPBE the migration barrier is higher along the interface. They span 0.26 eV, or 18% of the largest.", "with_the_segregation_energy_counted": {"about": "That difference plus the segregation energy is the change in the activation energy of the flux that this defect carries, while it's dilute and in equilibrium with the perfect crystal. A strongly bound one soon fills its sites, and then gains less. Another defect may carry more.", "easiest_direction_less_the_perfect_crystal_eV": {"r²SCAN": -5.15, "PBEsol": -4.92, "RPBE": -4.36}, "agreement": "The methods agree on the sign. In r²SCAN, PBEsol and RPBE that flux has a lower activation energy along the interface. They span 0.79 eV, or 15% of the largest."}, "log10_rates": {"about": "The common logarithm of (kT/h) exp(−E/kT), per second, with that migration barrier as E. The prefactor is assumed, and entropies and correlation are left out, so it may be off by a few powers of ten. It's for a defect that is already there.", "at_100_C": {"easiest direction": {"r²SCAN": -8.7, "PBEsol": -7.2, "RPBE": -10.2, "spread": 3.0}, "perfect crystal": {"r²SCAN": 7.9, "PBEsol": 8.4, "RPBE": 9.0, "spread": 1.1}}, "at_400_C": {"easiest direction": {"r²SCAN": 1.2, "PBEsol": 2.0, "RPBE": 0.3, "spread": 1.7}, "perfect crystal": {"r²SCAN": 10.4, "PBEsol": 10.7, "RPBE": 11.0, "spread": 0.6}}}}, "structures": {"of": "the Al interstitial, at the interface, relaxed in r²SCAN", "cell_A": [[8.5906, 0.0, 0.0], [0.0, 20.2483, 0.0], [-0.2055, -1.1179, 22.9978]], "interface_at_z_A": 11.5, "symbols": "Ni Ni Ni Ni Ni Ni Ni Ni Ni Ni Ni Ni Ni Ni Ni Si Si Si Si Si Si Si Si O O O O O O O O O O O O O O O O Al Al Al Al Al Al Al Al Al Al Al Al Al Al Al Ni Ni Ni Ni Ni Ni Ni Ni Ni Ni Ni Ni Ni Ni Ni Ni Ni Ni Ni Ni Ni Ni Ni Ni Ni Ni Ni Ni Ni Ni Ni Ni Ni Ni Ni Ni Ni Ni Ni Ni Ni Ni Ni Ni Ni Ni Ni Ni Ni Ni Ni Ni Ni Ni Ni Ni Ni Ni Ni Ni Ni Ni Ni Ni Ni Ni Ni Ni Ni Ni Ni Ni Ni Ni Ni O O O O O O O O O O O O O O O O Si Si Si Si Si Si Si Si O O O O O O O O O O O O O O O O Si Si Si Si Si Si Si Si O O O O O O O O O O O O O O O O Si Si Si Si Si Si Si Si O O O O O O O O O O O O O O O O Si Si Si Si Si Si Si Si O O O O O O O O O O O O O O O O Ni Ni Al Al Al Al Al Al Al Al Al Al Al Al Al Al Al Al Al Al Al Al Al Al Al Al Al Al Al Al Al Al Al Al Al Al Al Al Al Al Al Al Al Al Al Al Al Al Al Al Al Al Al Al Al Al Al Al Al Al Al Al Al Al Al Al Al Al Al Al Al Al Al Al Al Al Al Al Al Al", "lowest_form_A": [[7.41, 20.07, 0.19], [7.31, 3.6, 0.29], [7.67, 7.64, 0.39], [7.73, 11.6, 0.33], [7.57, 15.77, 0.08], [1.77, 19.88, 0.2], [2.13, 4.27, 0.26], [1.57, 7.4, 0.3], [1.76, 11.62, 0.53], [1.49, 14.75, 22.98], [4.41, 19.92, 0.24], [4.51, 3.78, 0.38], [3.17, 9.55, 0.44], [4.38, 11.6, 0.14], [4.62, 15.63, 0.08], [6.15, -0.82, 20.42], [6.05, 14.71, 20.44], [5.92, 9.85, 20.38], [5.83, 4.63, 20.53], [1.69, 17.09, 20.41], [1.72, 12.2, 20.11], [1.8, 7.1, 20.4], [1.35, 2.23, 20.61], [6.41, 18.18, 21.43], [6.56, 13.49, 21.38], [6.09, 8.53, 21.29], [6.87, 3.85, 21.57], [2.34, 15.92, 21.35], [2.2, 10.68, 20.13], [2.33, 6.0, 21.45], [1.42, 0.97, 21.67], [5.23, 15.69, 21.45], [5.42, 11.06, 21.35], [4.89, 5.3, 21.72], [5.48, 0.41, 21.19], [1.46, 12.82, 21.64], [1.16, 8.38, 21.2], [1.01, 3.58, 21.42], [0.73, 17.83, 21.5], [0.32, 1.73, 0.01], [-0.1, 4.44, 22.55], [0.33, 8.46, 22.94], [0.19, 12.48, 23.0], [0.07, 16.78, 22.88], [2.83, 0.67, 22.97], [3.29, 5.0, 22.6], [2.36, 9.73, 21.54], [2.89, 12.56, 22.99], [3.01, 16.68, 22.89], [5.64, 0.66, 22.92], [6.07, 5.73, 0.18], [5.98, 9.55, 0.02], [5.87, 12.32, 22.56], [5.81, 16.92, 22.61], [7.42, 1.66, 1.98], [7.57, 5.66, 2.05], [7.49, 9.67, 2.04], [7.43, 13.74, 1.92], [7.38, 17.81, 1.76], [1.72, 1.55, 2.04], [1.77, 5.71, 2.16], [1.7, 9.74, 2.31], [1.76, 13.72, 2.1], [1.74, 17.77, 1.9], [4.57, 1.61, 2.04], [4.49, 5.68, 2.05], [4.73, 9.72, 2.17], [4.7, 13.74, 1.83], [4.66, 17.8, 1.83], [7.51, 3.65, 4.04], [7.45, 7.65, 4.08], [7.43, 11.76, 4.23], [7.46, 15.77, 4.0], [7.46, 19.85, 4.06], [1.71, 3.64, 4.11], [1.82, 7.7, 4.15], [1.78, 11.74, 4.24], [1.75, 15.76, 3.96], [1.69, 19.82, 4.05], [4.57, 3.63, 4.1], [4.61, 7.68, 4.06], [4.68, 11.74, 4.2], [4.63, 15.79, 3.99], [4.6, 19.8, 4.04], [7.49, 5.67, 6.1], [7.47, 9.72, 6.14], [7.47, 13.79, 6.2], [7.5, 17.8, 5.99], [7.48, 1.62, 6.06], [1.76, 5.71, 6.16], [1.76, 9.75, 6.2], [1.78, 13.74, 6.16], [1.72, 17.82, 5.88], [1.72, 1.62, 6.1], [4.61, 5.67, 6.1], [4.66, 9.74, 6.19], [4.63, 13.79, 6.17], [4.58, 17.82, 5.99], [4.58, 1.62, 6.07], [7.46, 7.72, 7.98], [7.41, 11.85, 8.39], [7.61, 15.82, 8.04], [7.49, 19.86, 8.09], [7.4, 3.63, 7.91], [1.79, 7.72, 8.13], [1.81, 11.77, 8.23], [1.81, 15.76, 8.3], [1.68, 19.91, 8.17], [1.83, 3.7, 8.11], [4.66, 7.69, 8.15], [4.65, 11.75, 8.26], [4.48, 15.85, 8.05], [4.57, 19.86, 8.01], [4.6, 3.67, 8.13], [7.48, 9.69, 10.06], [7.53, 13.88, 10.0], [7.46, 17.9, 9.79], [7.42, 1.65, 9.92], [0.21, 7.63, 10.01], [1.74, 9.74, 9.98], [1.82, 13.69, 10.12], [1.72, 17.89, 9.97], [1.66, 1.7, 10.07], [1.78, 5.68, 9.98], [4.71, 9.67, 10.0], [6.06, 15.92, 9.83], [5.98, 19.82, 10.15], [4.65, 1.69, 9.9], [4.79, 5.71, 9.99], [4.46, 17.15, 12.46], [4.56, 12.37, 11.61], [4.98, 6.8, 13.16], [4.86, 1.69, 13.1], [0.03, 15.27, 11.89], [0.48, 9.52, 13.15], [0.64, 3.91, 13.15], [0.18, -0.6, 12.37], [7.1, 17.24, 12.97], [7.62, 11.38, 11.75], [7.25, 5.49, 12.56], [7.52, 1.64, 12.75], [3.13, 14.56, 11.64], [2.78, 7.95, 12.28], [3.7, 4.0, 12.23], [2.68, 19.05, 13.03], [8.12, 16.05, 13.2], [8.12, 10.8, 13.23], [8.38, 5.14, 13.7], [8.36, 0.47, 13.53], [3.91, 13.52, 12.63], [3.83, 7.81, 13.54], [4.16, 3.05, 13.46], [3.92, 18.19, 13.55], [5.13, 19.2, 13.91], [5.08, 14.28, 13.47], [4.45, 9.25, 13.94], [5.32, 4.18, 13.96], [0.92, 17.01, 13.65], [0.36, 12.03, 13.89], [0.64, 6.49, 14.03], [1.02, 1.34, 14.04], [7.56, 15.0, 14.29], [6.81, 10.4, 14.05], [7.62, 4.75, 15.07], [7.5, -0.2, 14.7], [2.92, 12.72, 13.66], [3.04, 7.24, 14.82], [3.11, 2.88, 14.66], [3.34, 17.36, 14.84], [6.04, -0.71, 15.19], [6.07, 14.5, 14.75], [5.71, 9.6, 14.9], [6.09, 4.42, 15.41], [1.75, 17.26, 15.1], [1.75, 12.21, 14.69], [1.54, 6.96, 15.32], [1.87, 2.03, 15.24], [6.16, 18.22, 16.08], [6.17, 13.08, 15.51], [6.26, 8.22, 15.57], [5.96, 3.06, 16.22], [1.37, 15.98, 15.94], [2.05, 10.8, 15.46], [1.59, 5.73, 16.36], [2.36, 0.78, 16.11], [5.5, 15.62, 15.78], [5.29, 10.62, 16.08], [5.48, 5.68, 16.17], [5.35, 0.49, 16.01], [1.55, 13.34, 15.82], [0.99, 8.34, 15.95], [1.05, 3.06, 16.18], [1.22, 18.62, 15.78], [5.83, 16.83, 16.81], [5.7, 12.06, 16.67], [5.98, 7.13, 16.73], [5.64, 1.69, 17.02], [1.56, 14.62, 16.78], [1.56, 9.73, 16.59], [1.31, 4.34, 17.14], [1.8, -0.53, 16.84], [4.57, 17.0, 17.8], [4.37, 12.59, 17.41], [4.79, 7.6, 17.68], [4.31, 1.95, 17.88], [0.29, 14.55, 17.77], [0.37, 10.33, 17.49], [-0.04, 4.55, 18.02], [0.57, -0.11, 17.79], [7.2, 16.55, 17.61], [6.9, 11.95, 17.72], [7.38, 6.91, 17.54], [6.92, 1.33, 17.91], [2.96, 14.74, 17.57], [2.84, 9.36, 17.48], [2.64, 4.05, 18.04], [3.06, -1.13, 17.61], [8.22, 15.78, 18.58], [8.04, 11.15, 18.53], [7.98, 5.93, 18.67], [8.13, 0.67, 18.74], [3.86, 13.72, 18.43], [3.85, 8.62, 18.49], [3.66, 3.06, 18.83], [3.94, 18.25, 18.63], [5.22, 19.07, 19.15], [5.14, 14.37, 19.15], [4.78, 9.68, 19.24], [4.89, 3.86, 19.5], [0.85, 16.71, 19.08], [0.33, 12.26, 19.3], [0.65, 6.58, 19.41], [0.27, 1.91, 19.46], [7.42, 15.36, 19.91], [7.32, 10.17, 19.61], [6.76, 5.63, 19.7], [7.6, -0.39, 19.82], [2.89, 13.13, 19.55], [3.04, 7.72, 19.58], [2.83, 2.31, 19.98], [2.98, 17.91, 19.87], [4.55, 17.88, 9.76], [8.78, 3.75, 9.87], [0.37, 3.66, 2.0], [0.38, 7.72, 2.26], [0.29, 11.73, 2.32], [0.33, 15.74, 1.97], [0.27, 19.82, 2.04], [3.12, 3.59, 2.21], [3.2, 7.75, 2.04], [3.27, 11.71, 2.25], [3.18, 15.75, 1.95], [3.12, 19.81, 2.11], [6.0, 3.67, 2.18], [6.01, 7.66, 2.07], [6.05, 11.72, 2.07], [6.06, 15.77, 1.98], [6.01, 19.86, 2.05], [0.34, 5.67, 4.12], [0.3, 9.72, 4.2], [0.3, 13.77, 4.12], [0.27, 17.79, 3.92], [0.29, 1.62, 4.04], [3.17, 5.67, 4.13], [3.23, 9.72, 4.19], [3.22, 13.77, 4.09], [3.19, 17.78, 3.94], [3.14, 1.59, 4.08], [6.04, 5.66, 4.07], [6.08, 9.71, 4.13], [6.04, 13.77, 4.06], [6.05, 17.8, 3.96], [6.03, 1.61, 4.06], [0.34, 7.7, 6.11], [0.3, 11.76, 6.24], [0.36, 15.78, 6.05], [0.3, 19.85, 6.08], [0.34, 3.67, 6.09], [3.22, 7.71, 6.15], [3.23, 11.76, 6.21], [3.14, 15.79, 6.04], [3.14, 19.85, 6.05], [3.17, 3.65, 6.11], [6.03, 7.69, 6.08], [6.07, 11.78, 6.25], [6.04, 15.8, 6.06], [6.04, 19.83, 6.04], [6.01, 3.64, 6.04], [0.29, 9.73, 8.16], [0.38, 13.78, 8.18], [0.37, 17.83, 7.97], [0.32, 1.7, 8.09], [0.28, 5.69, 8.18], [3.23, 9.72, 8.15], [3.23, 13.77, 8.21], [3.08, 17.87, 7.95], [3.14, 1.64, 8.1], [3.22, 5.7, 8.15], [6.1, 9.76, 8.14], [5.98, 13.89, 8.28], [6.03, 17.82, 7.96], [6.03, 1.58, 8.01], [6.1, 5.68, 8.06], [0.33, 11.76, 10.35], [0.26, 15.97, 10.26], [0.13, -0.35, 10.37], [0.25, 2.74, 11.9], [1.09, 8.5, 11.92], [3.26, 11.63, 10.33], [3.32, 15.92, 10.42], [3.25, -0.32, 10.17], [3.14, 3.69, 10.46], [3.2, 7.68, 10.37], [6.06, 11.77, 10.58], [5.99, 17.63, 11.68], [5.94, 1.2, 11.84], [6.17, 3.68, 10.0], [6.18, 7.7, 10.13], [5.32, 5.34, 12.33], [1.35, 18.29, 12.22], [7.93, 5.69, 10.86]], "top_of_the_easiest_route_A": [[7.41, 20.07, 0.19], [7.31, 3.6, 0.29], [7.67, 7.64, 0.39], [7.73, 11.6, 0.33], [7.57, 15.77, 0.08], [1.77, 19.88, 0.2], [2.13, 4.27, 0.26], [1.57, 7.4, 0.3], [1.76, 11.62, 0.53], [1.49, 14.75, 22.98], [4.41, 19.92, 0.24], [4.51, 3.78, 0.38], [3.17, 9.55, 0.44], [4.38, 11.6, 0.14], [4.62, 15.63, 0.08], [6.15, -0.82, 20.42], [6.05, 14.71, 20.44], [5.92, 9.85, 20.38], [5.83, 4.63, 20.53], [1.69, 17.09, 20.41], [1.72, 12.2, 20.11], [1.8, 7.1, 20.4], [1.35, 2.23, 20.61], [6.41, 18.18, 21.43], [6.56, 13.49, 21.38], [6.09, 8.53, 21.29], [6.87, 3.85, 21.57], [2.34, 15.92, 21.35], [2.2, 10.68, 20.13], [2.33, 6.0, 21.45], [1.42, 0.97, 21.67], [5.23, 15.69, 21.45], [5.42, 11.06, 21.35], [4.89, 5.3, 21.72], [5.48, 0.41, 21.19], [1.46, 12.82, 21.64], [1.16, 8.38, 21.2], [1.01, 3.58, 21.42], [0.73, 17.83, 21.5], [0.32, 1.73, 0.01], [-0.1, 4.44, 22.55], [0.33, 8.46, 22.94], [0.19, 12.48, 23.0], [0.07, 16.78, 22.88], [2.83, 0.67, 22.97], [3.29, 5.0, 22.6], [2.36, 9.73, 21.54], [2.89, 12.56, 22.99], [3.01, 16.68, 22.89], [5.64, 0.66, 22.92], [6.07, 5.73, 0.18], [5.98, 9.55, 0.02], [5.87, 12.32, 22.56], [5.81, 16.92, 22.61], [7.42, 1.65, 2.01], [7.56, 5.65, 2.06], [7.47, 9.66, 2.06], [7.41, 13.73, 1.88], [7.37, 17.81, 1.77], [1.71, 1.55, 2.07], [1.76, 5.7, 2.18], [1.69, 9.72, 2.31], [1.76, 13.7, 2.08], [1.73, 17.78, 1.9], [4.57, 1.61, 2.08], [4.49, 5.67, 2.07], [4.72, 9.7, 2.19], [4.69, 13.73, 1.8], [4.65, 17.8, 1.83], [7.49, 3.62, 4.12], [7.43, 7.64, 4.11], [7.39, 11.74, 4.17], [7.44, 15.77, 3.92], [7.45, 19.81, 4.08], [1.68, 3.62, 4.18], [1.79, 7.68, 4.18], [1.78, 11.7, 4.18], [1.76, 15.74, 3.93], [1.68, 19.8, 4.08], [4.58, 3.61, 4.17], [4.61, 7.64, 4.08], [4.66, 11.7, 4.2], [4.58, 15.78, 3.9], [4.59, 19.82, 4.08], [7.48, 5.64, 6.14], [7.45, 9.7, 6.19], [7.42, 13.76, 6.03], [7.47, 17.78, 5.96], [7.48, 1.59, 6.18], [1.7, 5.66, 6.18], [1.73, 9.71, 6.2], [1.76, 13.67, 5.98], [1.72, 17.82, 5.87], [1.67, 1.59, 6.19], [4.6, 5.6, 6.15], [4.64, 9.67, 6.21], [4.6, 13.73, 6.1], [4.54, 17.83, 6.0], [4.59, 1.62, 6.14], [7.42, 7.66, 8.14], [7.44, 11.74, 8.3], [7.43, 15.79, 7.74], [7.47, 19.81, 8.15], [7.53, 3.6, 8.27], [1.79, 7.67, 8.13], [1.7, 11.72, 8.12], [2.45, 15.78, 9.2], [1.7, 19.82, 8.24], [1.71, 3.62, 8.32], [4.59, 7.66, 8.15], [4.63, 11.72, 8.26], [4.61, 15.77, 7.9], [4.52, 19.78, 8.08], [4.53, 3.59, 8.15], [7.44, 9.59, 10.08], [7.55, 13.71, 9.87], [7.5, 17.9, 9.79], [7.31, 1.6, 10.12], [0.33, 7.63, 10.06], [1.73, 9.7, 10.03], [1.58, 13.61, 9.9], [1.56, 17.84, 10.09], [1.84, 1.57, 10.07], [1.77, 5.64, 10.04], [4.63, 9.68, 10.02], [6.28, 15.8, 9.77], [5.87, 19.66, 10.18], [4.56, 1.55, 10.01], [4.66, 5.69, 9.97], [4.75, 17.17, 12.76], [4.69, 12.32, 11.74], [4.98, 6.85, 13.19], [4.4, 1.72, 13.15], [0.94, 15.19, 12.86], [0.5, 9.43, 13.13], [0.64, 4.2, 12.28], [0.31, -0.33, 12.38], [7.45, 17.04, 12.74], [7.66, 11.3, 11.74], [7.08, 5.63, 12.3], [7.06, 1.49, 12.76], [3.58, 14.62, 12.03], [2.79, 7.98, 12.29], [3.63, 4.16, 12.26], [2.98, 19.2, 12.55], [8.47, 16.15, 13.54], [8.2, 10.75, 13.21], [8.37, 5.21, 13.16], [8.27, 0.73, 13.46], [4.2, 13.36, 12.91], [3.85, 7.87, 13.54], [4.01, 3.19, 13.52], [4.12, 18.45, 13.44], [5.32, 19.56, 13.71], [5.42, 14.08, 13.7], [4.48, 9.31, 13.96], [5.32, 4.18, 13.93], [0.96, 17.51, 13.91], [0.5, 11.98, 13.82], [0.66, 6.62, 13.69], [0.79, 1.77, 13.98], [7.68, 15.28, 14.66], [6.88, 10.46, 14.07], [7.82, 4.6, 14.58], [7.7, -0.13, 14.73], [3.11, 12.65, 13.88], [2.99, 7.28, 14.78], [2.95, 3.14, 14.73], [3.4, 18.0, 14.83], [6.19, -0.55, 15.12], [6.25, 14.59, 15.01], [5.73, 9.7, 14.9], [6.34, 4.41, 15.21], [1.94, 17.48, 15.26], [1.8, 12.18, 14.76], [1.46, 6.97, 15.16], [1.76, 2.15, 15.21], [6.16, 18.26, 15.83], [6.46, 13.24, 15.86], [6.28, 8.36, 15.62], [6.25, 3.1, 16.11], [1.81, 15.96, 15.7], [2.02, 10.78, 15.54], [1.43, 5.68, 16.11], [2.24, 0.74, 15.84], [5.43, 15.69, 15.87], [5.27, 10.78, 16.0], [5.87, 5.73, 16.01], [5.46, 0.57, 16.0], [1.53, 13.35, 15.85], [0.91, 8.32, 15.87], [1.01, 3.01, 16.36], [1.31, 18.5, 16.32], [5.72, 17.01, 16.77], [5.73, 12.12, 16.77], [6.05, 7.18, 16.7], [5.67, 1.85, 16.96], [1.58, 14.71, 16.7], [1.52, 9.65, 16.6], [1.25, 4.41, 17.11], [1.76, -0.32, 16.96], [4.33, 17.33, 17.55], [4.35, 12.68, 17.38], [4.74, 7.48, 17.59], [4.24, 2.26, 17.6], [0.18, 14.87, 17.5], [0.32, 10.24, 17.52], [-0.12, 4.67, 17.93], [0.46, 0.23, 17.7], [7.0, 16.79, 17.74], [6.8, 11.81, 17.9], [7.37, 7.1, 17.64], [6.72, 1.46, 18.1], [2.85, 14.78, 17.69], [2.81, 9.24, 17.48], [2.58, 4.28, 18.06], [3.02, -0.6, 17.91], [8.12, 15.94, 18.53], [8.05, 11.09, 18.6], [7.94, 6.01, 18.69], [8.01, 0.8, 18.78], [3.82, 13.76, 18.46], [3.87, 8.53, 18.45], [3.59, 3.2, 18.74], [3.86, 18.46, 18.62], [5.24, 19.04, 19.16], [5.11, 14.43, 19.16], [4.85, 9.6, 19.17], [4.85, 3.88, 19.51], [0.79, 16.77, 19.1], [0.37, 12.28, 19.23], [0.65, 6.58, 19.42], [0.14, 2.0, 19.58], [7.42, 15.3, 19.83], [7.4, 10.15, 19.74], [6.74, 5.66, 19.7], [7.59, -0.38, 19.78], [2.93, 13.1, 19.6], [3.07, 7.69, 19.58], [2.75, 2.32, 19.81], [2.96, 17.92, 19.83], [4.44, 17.52, 9.83], [7.37, 5.61, 10.15], [0.36, 3.65, 2.04], [0.37, 7.69, 2.27], [0.27, 11.7, 2.3], [0.33, 15.74, 1.95], [0.26, 19.82, 2.05], [3.11, 3.59, 2.25], [3.19, 7.73, 2.06], [3.28, 11.67, 2.23], [3.16, 15.75, 1.91], [3.12, 19.82, 2.12], [6.0, 3.66, 2.2], [6.0, 7.64, 2.08], [6.04, 11.7, 2.04], [6.05, 15.76, 1.94], [6.0, 19.87, 2.06], [0.31, 5.64, 4.14], [0.27, 9.69, 4.2], [0.27, 13.75, 4.03], [0.26, 17.77, 3.9], [0.27, 1.59, 4.1], [3.16, 5.64, 4.16], [3.21, 9.68, 4.19], [3.24, 13.74, 4.02], [3.18, 17.78, 3.93], [3.13, 1.59, 4.14], [6.03, 5.63, 4.11], [6.06, 9.68, 4.16], [6.0, 13.75, 3.98], [6.02, 17.8, 3.94], [6.03, 1.6, 4.12], [0.3, 7.67, 6.16], [0.26, 11.71, 6.16], [0.35, 15.77, 5.93], [0.28, 19.82, 6.12], [0.29, 3.63, 6.22], [3.19, 7.66, 6.15], [3.2, 11.7, 6.18], [3.11, 15.76, 6.02], [3.12, 19.84, 6.1], [3.11, 3.62, 6.17], [6.02, 7.64, 6.13], [6.04, 11.73, 6.22], [5.97, 15.78, 5.89], [6.02, 19.82, 6.1], [6.06, 3.6, 6.18], [0.28, 9.67, 8.19], [0.33, 13.83, 7.93], [0.37, 17.72, 7.93], [0.28, 1.58, 8.26], [0.27, 5.68, 8.24], [3.17, 9.7, 8.17], [3.15, 13.74, 8.09], [3.06, 17.78, 7.98], [3.14, 1.57, 8.12], [3.15, 5.63, 8.15], [6.05, 9.7, 8.18], [5.98, 13.79, 8.18], [5.98, 17.8, 8.02], [6.01, 1.53, 8.14], [6.07, 5.62, 8.11], [0.1, 15.81, 9.83], [0.15, -0.36, 10.39], [0.37, 3.56, 10.59], [0.96, 8.06, 12.2], [3.17, 11.69, 10.28], [4.32, 14.94, 10.32], [3.31, -0.57, 10.43], [3.24, 3.66, 10.5], [3.14, 7.67, 10.41], [6.06, 11.7, 10.59], [6.1, 17.18, 11.65], [5.54, 0.87, 12.14], [5.96, 3.59, 10.09], [6.04, 7.68, 10.21], [5.28, 5.41, 12.29], [1.34, 18.47, 12.3], [0.3, 11.69, 10.35], [2.01, 15.36, 11.52]]}, "notes_on_the_results": {"doubts": ["For the Al interstitial, in the perfect crystal: its lowest form has an atom on another element's site, and might come apart."]}, "run_times": ["search for forms and paths on the learned potential PET-MAD (321 atoms): 27,507 s on 16 vCPUs (Intel Xeon).", "r²SCAN relaxations of forms, paths and saddles in the DFT code, 44 runs (321 atoms): 381 to 4,017 s each on 16 vCPUs (AMD EPYC, Intel Xeon).", "search for forms and paths on the learned potential PET-MAD, 18 runs (129 to 321 atoms): 5 to 8,317 s each on 8 vCPUs (AMD EPYC, Intel Xeon).", "r²SCAN single point, with a search for lower electronic states, in the DFT code, 27 runs (321 atoms): 88 to 192 s each on one H100.", "PBEsol stresses of the perfect crystal, for its lattice, in the DFT code (2 atoms): 5 s on 16 vCPUs (AMD EPYC).", "PBEsol single point, with a search for lower electronic states, in the DFT code, 4 runs (321 atoms): 41 to 64 s each on one H100.", "RPBE stresses of the perfect crystal, for its lattice, in the DFT code (2 atoms): 7 s on 16 vCPUs (AMD EPYC).", "RPBE single point, with a search for lower electronic states, in the DFT code, 4 runs (321 atoms): 43 to 56 s each on one H100.", "r²SCAN single point, with a search for lower electronic states, in the DFT code, 2 runs (128 to 320 atoms): 32 to 96 s each on one H200.", "PBEsol single point, with a search for lower electronic states, in the DFT code, 2 runs (128 to 320 atoms): 19 to 37 s each on one H200.", "RPBE single point, with a search for lower electronic states, in the DFT code, 2 runs (128 to 320 atoms): 20 to 40 s each on one H200.", "r²SCAN relaxations of forms, paths and saddles in the DFT code, 27 runs (129 atoms): 140 to 5,446 s each on 8 vCPUs (AMD EPYC, Intel Xeon).", "r²SCAN single point, with a search for lower electronic states, in the DFT code, 6 runs (129 atoms): 240 to 717 s each on 16 vCPUs (AMD EPYC, AMD EPYC 9755, Intel Xeon).", "PBEsol single point, with a search for lower electronic states, in the DFT code, 2 runs (129 atoms): 95 to 136 s each on 16 vCPUs (AMD EPYC).", "RPBE single point, with a search for lower electronic states, in the DFT code, 2 runs (129 atoms): 94 to 97 s each on 16 vCPUs (AMD EPYC)."]}